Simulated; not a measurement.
{"reaction": "RuCl2(CO)3 + HI → RuClI(CO)3 + HCl", "what": "Protolysis in the gas: the I of HI takes the place of Cl on Ru, and that leaves with its H.", "about": "One reaction of two uncharged molecules in the gas. The first is a precursor for atomic layer or chemical vapour deposition, a fragment of one or the product of its earlier exchanges, and the other a co-reactant, etchant, by-product or radical that it may meet. Such reactions run where doses overlap, and are only analogues of those on a surface. The reaction was listed by rule, so the same pair may react faster in another way, and its molecules may never have been made. Each is taken as a monomer, though some, such as BH3 and many of Al's, dimerise. Formulas show which atoms are joined, and no multiple bonds.", "method": {"program": "PySCF 2.15.1, in Gaussian basis sets with density fitting. Elements beyond Kr have scalar-relativistic core potentials, and lighter ones no relativity.", "search": "The learned potential OrbMol-v2 searched each molecule's shapes, conformers and spins. It sought the path from random guesses with the bonds half made, and by drawing the free molecules together, and followed each saddle down on both sides. Isomers of one complex are taken to interconvert freely.", "structures": "The lowest few forms of each molecule and the lowest path's saddles were relaxed in ωB97X-D3(BJ), in def2-TZVP with def2-SVP on C and H. So were that path's intermediates, and the reactants' complex and the deepest one where the potential binds them by over 34 kJ/mol, in one whole spin. That functional also gave the harmonic vibrations (by finite differences), the dipoles, the Mayer bond orders and the Hirshfeld charges, whose free atoms are spherical, spin-restricted Hartree–Fock ones.", "energies": "Single points on those structures in def2-TZVPD, with no counterpoise correction. ωB97M-V is the main method, and each molecule has the spin that is lowest in it. Open shells are unrestricted, and so is a singlet saddle, pair's complex or molecule with a partly filled d shell, where ωB97X-D3(BJ) finds that lower. Those states were tested for stability only in that functional, from which the others start. The d⁰ molecules of Cr, Ru and Os were tested too, unless a doubt says otherwise, but are taken as open shells only where all four functionals prefer that by 8 kJ/mol or more, since exact exchange favours it. Other singlet molecules are restricted and untested. r²SCAN has no exact exchange, and usually puts barriers too low. Spin–orbit coupling is left out, but for the levels of free O, OH and halogen atoms, which are from separate first-order PBE0 runs in our DFT code.", "CCSD(T)": "On restricted Hartree–Fock orbitals with a frozen core, in def2-TZVPP, plus MP2's change on going to def2-QZVPP. It isn't extrapolated to a complete basis. Transition metals' outer s and p shells, and the d shells of Ga to Br and In to I, are correlated in these valence bases with no counterpoise correction, which overbinds their saddles and complexes (by up to 26 kJ/mol, or 39%, in a few tests in MP2).", "thermal_terms": "Ideal gases at 1 bar, of rigid rotors with unscaled harmonic vibrations, each in one conformer. The entropy of modes under about 100 cm⁻¹ is damped by Grimme's formula. All the methods share these terms.", "rates": "Transition-state theory from the free reactants over each saddle, with Eckart's tunnelling. That is in series with their meeting, as hard spheres 5 Å across, and with the products' parting, by detailed balance with such a meeting (or for a single product, with its falling apart at kT/h). They're forward rates, in the limit of high pressure, with any complex in a steady state. An error of 10 kJ/mol changes one eightfold at 300 °C. The shared entropies' error can be tenfold too, and isn't in the spread."}, "known_errors": ["Against measurements on small molecules, ωB97M-V missed three of our five marks. Its reaction enthalpies are off by 7 kJ/mol on average (8%) in 27 cases with no transition metal, which passed, and by 20 (24%) in 14 with one, which missed. Its 16 rates of abstraction are off threefold on average, which passed. Its 12 other rates are off twentyfold, and their changes between like cases by 106%, which missed. The worst are its only two of transition metals: Ti(NMe2)4 with NH3 is ten million times too slow, for no known reason, and Fe(CO)4 with H2, which changes spin, 20,000 times too fast. Its 20 activation energies are off by 7 kJ/mol (42%), which missed. In that order CCSD(T), which lacks that Ti case, is off by 6%, 16%, elevenfold, eightfold and 21%. Four more cases have no calculated rate. Nearly all the rates are of silanes and germanes, and none is of Mo, W, Ru, Rh or Ir, nor of an exchange between centres, a silylation, an addition to an oxo or a transfer of O.", "In 47 random cases with a rate, most of them small, a separate search from other random starts gave one over ten times higher in 1 (2%), by 300,000 times, and over ten times lower in 2.", "DFT refines only the potential's lowest saddle for a stage, unless that fails. "], "molecules": {"RuCl2(CO)3": {"spin": "singlet", "reacting_bonds": ["Ru–Cl 2.31 Å, order 0.95"], "charges_e": ["Ru +0.39"], "dipole_D": 5.61, "symmetry_number": 1}, "HI": {"spin": "singlet", "reacting_bonds": ["H–I 1.61 Å, order 0.99"], "dipole_D": 0.51, "symmetry_number": 1}, "RuClI(CO)3": {"spin": "singlet", "reacting_bonds": ["Ru–I 2.60 Å, order 1.02"], "charges_e": ["Ru +0.34"], "dipole_D": 4.97, "symmetry_number": 1}, "HCl": {"spin": "singlet", "reacting_bonds": ["H–Cl 1.28 Å, order 0.99"], "dipole_D": 1.26, "symmetry_number": 1}}, "reaction_enthalpy_at_298_K_kJ_mol": {"ωB97M-V": -31.0, "PW6B95-D3(BJ)": -36.1, "PBE0-D3(BJ)": -37.1, "r²SCAN-D4": -30.4, "CCSD(T)": -40.0, "range": "9.6 kJ/mol, 27% of their mean size", "signs": "agree"}, "of_which_zero_point_kJ_mol": 2.0, "reaction_entropy_at_298_K_J_mol_K": 1.3, "ωB97M-V_reaction_free_energy_at_1_bar_kJ_mol": {"100 °C": -31.3, "200 °C": -31.3, "300 °C": -31.1, "400 °C": -31.0}, "paths": [{"whole_spin": "singlet", "tries": 64, "path": "The lowest found. A lower one may exist.", "stages": [{"saddle_between": "the reactants' complex and the products' complex, by descents in DFT", "imaginary_mode_cm-1": "281i", "enthalpy_over_the_free_reactants_at_298_K_kJ_mol": {"ωB97M-V": -71.7, "PW6B95-D3(BJ)": -69.2, "PBE0-D3(BJ)": -72.8, "r²SCAN-D4": -67.4, "CCSD(T)": -79.1, "range": "11.7 kJ/mol, 16% of their mean size", "signs": "agree"}, "of_which_zero_point_kJ_mol": 1.4, "entropy_at_298_K_J_mol_K": -152.3, "parting": ["Ru–Cl 2.41 Å, order 0.74", "H–I 1.68 Å, order 0.78"], "forming": ["Ru–I 2.72 Å, order 0.60", "H–Cl 1.98 Å, order 0.16"], "charge_on_the_first_reactants_atoms_e": -0.16, "structure_Å": "Ru 0.00 0.00 0.00; C 1.85 0.28 -0.43; O 2.94 0.46 -0.67; C -0.66 1.19 -1.33; O -1.08 1.90 -2.10; C -0.23 -1.56 -1.08; O -0.39 -2.48 -1.71; Cl 0.17 1.86 1.52; Cl -2.26 -0.30 0.62; I 0.69 -1.36 2.25; H 0.51 0.27 2.64"}], "lowest_complexes_found": [{"what": "the products' complex", "enthalpy_over_the_free_reactants_at_298_K_kJ_mol": {"ωB97M-V": -102.1, "PW6B95-D3(BJ)": -96.9, "PBE0-D3(BJ)": -100.5, "r²SCAN-D4": -92.7, "range": "9.4 kJ/mol, 10% of their mean size", "signs": "agree"}, "entropy_at_298_K_J_mol_K": -145.1, "parting": ["Ru–Cl 2.52 Å, order 0.47", "H–I 3.63 Å, order 0.00"], "forming": ["Ru–I 2.66 Å, order 0.94", "H–Cl 1.34 Å, order 0.81"], "other_bonds_between_the_two": ["Cl–H 2.04 Å, order 0.15"], "charge_on_the_first_reactants_atoms_e": 0.14}, {"what": "the reactants' complex", "enthalpy_over_the_free_reactants_at_298_K_kJ_mol": {"ωB97M-V": -68.5, "PW6B95-D3(BJ)": -61.5, "PBE0-D3(BJ)": -61.5, "r²SCAN-D4": -53.4, "range": "15.1 kJ/mol, 25% of their mean size", "signs": "agree"}, "entropy_at_298_K_J_mol_K": -136.3, "parting": ["Ru–Cl 2.38 Å, order 0.83", "H–I 1.62 Å, order 0.93"], "forming": ["Ru–I 2.72 Å, order 0.56", "H–Cl 2.57 Å, order 0.03"], "charge_on_the_first_reactants_atoms_e": -0.25}]}], "rates": {"°C": [100, 200, 300, 400], "log10_rate_constant_cm3_per_molecule_and_s": {"ωB97M-V": [-9.6, -9.6, -9.5, -9.5], "PW6B95-D3(BJ)": [-9.6, -9.6, -9.5, -9.5], "PBE0-D3(BJ)": [-9.6, -9.6, -9.5, -9.5], "r²SCAN-D4": [-9.6, -9.6, -9.5, -9.6], "CCSD(T)": [-9.6, -9.6, -9.5, -9.5], "range": [0.0, 0.0, 0.0, 0.1]}, "ωB97M-V_log10_chance_per_collision": [0.0, 0.0, 0.0, 0.0], "ωB97M-V_limited_at_300_°C_by": "the reactants' meeting, so this is only a ceiling, and the need to line up can make the real rate far lower", "ωB97M-V_tunnelling_factor_at_the_highest_saddle": [1.0, 1.0, 1.0, 1.0]}, "doubts": ["Some of these results are doubtful; see the notes after them."], "notes_on_the_results": {"doubts": ["Its highest saddle lies below the free reactants in electronic energy, where transition-state theory overstates the rate. No barrier was sought on the way into the complex before it."]}, "run_times": ["search over shapes, conformers and spins, with the learned potential OrbMol-v2, 4 runs (2 to 9 atoms): 7 to 55 s each on 4 vCPUs (AMD EPYC, Intel Xeon).", "ωB97X-D3(BJ) relaxations and vibrations, and single points in four functionals, in PySCF, 2 runs (9 atoms): 884 to 2,569 s each on 8 vCPUs (AMD EPYC).", "ωB97X-D3(BJ) relaxations and vibrations, and single points in four functionals, in PySCF, 2 runs (2 atoms): 8 to 11 s each on 4 vCPUs (AMD EPYC).", "search for a reaction's path, with the learned potential OrbMol-v2 (11 atoms): 149 s on 16 vCPUs (Intel Xeon).", "ωB97X-D3(BJ) saddle search and vibrations, and single points in four functionals, in PySCF (11 atoms): 2,348 s on 16 vCPUs (AMD EPYC).", "ωB97X-D3(BJ) relaxation of a complex, its vibrations, and single points in four functionals, in PySCF, 2 runs (11 atoms): 1,384 to 1,418 s each on 16 vCPUs (AMD EPYC).", "CCSD(T) in a triple-zeta basis, and MP2 in that and a quadruple-zeta one, in PySCF, 2 runs (9 to 11 atoms): 3,419 to 7,631 s each on 32 vCPUs (AMD EPYC).", "CCSD(T) in a triple-zeta basis, and MP2 in that and a quadruple-zeta one, in PySCF (9 atoms): 2,289 s on 16 vCPUs (AMD EPYC).", "CCSD(T) in a triple-zeta basis, and MP2 in that and a quadruple-zeta one, in PySCF, 2 runs (2 atoms): 4 to 5 s each on 4 vCPUs (AMD EPYC)."]}